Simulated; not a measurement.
{"formula": "BaMg3SiN4", "space_group": "I4_1/a", "property": "orbital make-up of the electronic states", "method": {"name": "r²SCAN, with Löwdin's projections of the states", "program": "our DFT code", "known_error": "In our tests on 61 crystals, our DFT code and VASP agreed within 0.05 eV on a centre and 1 point on a share nine times in ten, but another choice of orbitals often changes a share by 10 to 60% of itself, and typically moves a centre by 0.1 eV, or by 0.3 for an early metal's d and 0.7 for a metal's p."}, "notes": ["Our DFT code projects the states on free atoms' orbitals, made orthogonal by Löwdin's method, and our own script averages over energy, so counts and shares are approximate.", "A shell's centre is the mean energy of the middle 80% of its filled states, over all its element's atoms, and its marks are the means around their 10% and 90% points. Its count includes its share of the bonds, so a formally empty shell has one too.", "What a shell has below the lowest energy that is counted, as in the 2s bands of N, O and F, is left out, so its count can be short.", "Energies are from the valence-band top, and states are counted down to −12 eV, or −17 for Ba 5p. A shell may have gaps between its marks, so its centre is a mean and needn't be a level. Weight in a distant band can pull a mark far out, and the centre too.", "The shares of the highest filled and the lowest empty state are means over any states that are degenerate with them. Those within 0.3 eV can differ, since a flatter band nearby can outweigh that state.", "The rest of the states lies in shells that aren't named, such as most elements' outer s, or in no orbital, as between the atoms. Most metals' empty p shells aren't projected on, so their neighbours' counts and shares take in part of that weight.", "The empty d shell of Ba is projected on for the shares, and not for the counts.", "The d shell of Ba is wide enough to take in part of the neighbours' states, so its weight in the filled states can be too high.", "These states are calculated without spin–orbit coupling, which would split Ba 5p.", "The remaining notes are on the crystal's structure and ground state.", "The gap in r²SCAN is typically 20 to 30% too narrow, by our tests."], "values": {"filled_shells": {"Ba 5p": {"electrons_per_atom": 5.9, "centre_eV": -11.91, "lower_mark_eV": -13.5, "upper_mark_eV": -10.6}, "Si 3p": {"electrons_per_atom": 1.1, "centre_eV": -3.64, "lower_mark_eV": -5.2, "upper_mark_eV": -2.3}, "N 2p": {"electrons_per_atom": 4.9, "centre_eV": -1.98, "lower_mark_eV": -4.5, "upper_mark_eV": -0.4}}, "shares_within_0.3_eV_of_the_valence_band_top_percent": {"N 2p": 93, "Ba 5d": 2, "the rest": 5}, "shares_within_0.3_eV_of_the_conduction_band_bottom_percent": {"Ba 5d": 83, "N 2p": 6, "Si 3p": 2, "the rest": 9}, "shares_of_the_highest_filled_state_percent": {"N 2p": 95, "Ba 5d": 1, "the rest": 4}, "shares_of_the_lowest_empty_state_percent": {"Ba 5d": 84, "N 2p": 7, "Si 3p": 2, "the rest": 7}}, "structure": {"origin_choice": 2, "cell": {"a": 11.664, "c": 13.804}, "sites": [["Ba", "16f", 0.2401, 0.0048, 0.3166], ["Mg", "16f", 0.0066, 0.3912, 0.8208], ["Mg", "16f", 0.0238, 0.401, 0.0622], ["Mg", "16f", 0.0237, 0.4084, 0.56], ["Si", "16f", 0.0336, 0.4255, 0.3074], ["N", "16f", 0.0426, 0.0943, 0.4184], ["N", "16f", 0.0491, 0.0812, 0.2], ["N", "16f", 0.0716, 0.0752, 0.6867], ["N", "16f", 0.0895, 0.0909, 0.9463]], "relaxed_in": "r²SCAN", "starting_structure": "a guess, made by putting other elements into another crystal's structure, and relaxing or resizing it with learned potentials"}, "ground_state": {"method": "r²SCAN", "program": "our DFT code", "energy_above_hull_meV_per_atom": 0, "magnetic_order": "none"}, "notes_on_the_results": {"notes": ["The highest energy at which Ba 5p holds most of the states is −11.14 eV, and the next band begins 4.75 eV above that."]}, "run_times": {"this_property": ["Our DFT code, r²SCAN single point with density of states, 2 runs (72 atoms, 3×3×3 k-mesh, 7×7×7 k-mesh for the density of states): 3.1 min each on 16 vCPUs (AMD EPYC).", "Of these, the runs added for the analysis of the shells (methods run: r²SCAN) used 49 vCPU-minutes.", "Of these, the runs added for the analysis of the band edges (methods run: r²SCAN) used 50 vCPU-minutes.", "A calculation may also rest on runs that weren't added for it."]}}